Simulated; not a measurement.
{"property": "nucleation of a metal on a surface: a small cluster, flat against heaped", "metal": "Ir", "atoms": 2, "substrate": "α-cristobalite SiO₂(101) with 4.9 F per nm²", "series": ["Ir clusters on α-cristobalite SiO₂(101) with 4.9 F per nm², by the number of atoms", "Clusters of 2 atoms on α-cristobalite SiO₂(101) with 4.9 F per nm², by the metal", "Clusters of 2 Ir atoms, by the substrate"], "slab": "The slab was cut from the bulk crystal, with two sheets of tetrahedra. Its lowest layers are held at the bulk's places, and their cut bonds are capped with H. Its top was annealed with the learned potential PET-MAD-S 1.6, and r²SCAN+rVV10 then chose among several forms. Its cell has 104 atoms.", "method": "Plane-wave PAW DFT, with a dipole correction, a 2×2 k-mesh and 0.03 eV of Gaussian smearing, from which the energies are extrapolated to none. r²SCAN+rVV10 (cutoff 570 eV) chose the structures. PBEsol (510 eV) and rev-vdW-DF2 (510 eV) relaxed those again wherever they give a value, with no wider search. All are on r²SCAN+rVV10's lattice. HSE06+D3(BJ) (510 eV) gives single points on r²SCAN+rVV10's structures. In the DFT code each final energy had a search for lower electronic states with collinear spins, which doesn't try every magnetic order. There is no spin–orbit, zero-point or thermal term, and no vibrations were calculated. The free atom is in each method's lowest state, which needn't be the real atom's.", "search": "The learned potentials PET-MAD-S v1.6.0 and PET-OMat-S v1.0.0 (with D3) and a third one relaxed 406 random, grown and altered starts, some of them as deep as the lone adatom, and any that split or came within 4.3 Å of its periodic image was dropped. r²SCAN+rVV10 at 450 eV on a 1×1 k-mesh shifted off Γ began to relax 35 of their low structures, and went on with 14, of which 4 had the full settings. A potential also chose some of the relaxations' steps, but every structure here ends on DFT's own forces (at most 0.06 eV/Å, or 0.08 in the other relaxed methods).", "definitions": "A cluster is heaped if an atom sits on top of others, or stands over 1.2 Å above one and clearly further from the slab, so an upright one counts. Any other is called flat, and can be tilted, puckered or even three-dimensional. Either may be a saddle. One under which a bond of the slab has parted counts apart, as reacted. Reactions, alloying and defects weren't searched for. But for their difference, the energies are of the lower of flat and heaped, and a positive binding is a gain.", "known_errors": "This method missed our own marks against measurements. In r²SCAN+rVV10, dimers' binding on metals had a median error of 47% (0.09 eV; always guessing the measured median gives 34%), too strong in 6 of 14, with the right sign in 10 of 11 changes over 0.1 eV. Lone atoms' binding, nearly all on metals, had a median error of 26% (0.53 eV; always guessing the measured median gives 15%), too strong in 21 of 26, with the right sign in 48 of 62 changes over 0.1 eV. Whether the flat cluster of six is the lower gave the observed wetting in 50 of 59 pairs, and wrongly said 'wets' in 9 and 'does not wet' in 0, while guessing that metals alone are wetted gets 50. No nitride, silica or passivated face was among these. A search of twice the effort from another seed, on 25 random pairs of this sort, ended over 0.1 eV lower for 8 of 129 structures and as much higher for 1 (by at most 1.2 eV, or 11% of that one's binding against free atoms). It found 6 forms that the first hadn't, and missed 3. With a denser mesh (and a metal one layer thicker) or a wider sheet, the binding per atom of 12 clusters of four against free atoms moved by at most 0.09 eV (2%). Heaped less flat moved by at most 0.11 eV (10% of its mean size), but for one case whose new search missed the lowest heap, by 2.0 eV.", "doubts": ["Some of these results are doubtful; see the notes after them."], "energies_eV": {"heaped less flat, for the whole cluster (positive if flat is lower)": {"r²SCAN+rVV10": 0.21, "PBEsol": 0.23, "rev-vdW-DF2": 0.05, "HSE06+D3(BJ)": 0.08}, "binding per atom, against lone adatoms": {"r²SCAN+rVV10": 1.67, "PBEsol": 1.54, "HSE06+D3(BJ)": 1.55}, "binding of the last atom, against a lone adatom": {"r²SCAN+rVV10": 3.33, "PBEsol": 3.07, "HSE06+D3(BJ)": 3.11}, "energy per atom over the bulk metal": {"r²SCAN+rVV10": 5.04, "PBEsol": 5.34, "rev-vdW-DF2": 5.0}, "binding per atom, against free atoms": {"r²SCAN+rVV10": 2.54, "PBEsol": 3.03, "rev-vdW-DF2": 2.7, "HSE06+D3(BJ)": 2.13}}, "agreement_on_the_sign": {"heaped less flat, for the whole cluster (positive if flat is lower)": "too close to tell, as a value is within 0.05 eV of zero", "binding per atom, against lone adatoms": "all 3 methods agree"}, "reacted_over_the_lowest_intact_in_r²SCAN+rVV10_eV": -0.8, "structures_in_r²SCAN+rVV10": {"surface_cell_ang": [[12.86, 0.0], [-2.05, 12.69]], "flat": {"shape": "a line", "raised_atoms": 0, "distances_between_neighbours_ang": [2.25], "each_atom's_nearest_in_the_slab_ang": ["O 2.46", "F 2.10, Si 2.32"], "heights_over_the_clean_slab's_highest_atom_but_H_ang": [0.75, 0.47], "largest_move_of_a_slab_atom_but_H_ang": 1.17, "bader_charge_e": 0.06, "atoms'_Hirshfeld_moments_muB": [2.4, 1.5], "moment_of_the_cell_muB": 4.0, "highest_filled_and_lowest_empty_level_on_the_mesh_from_the_vacuum_eV": [-6.23, -5.02], "binding_within_the_cluster_lifted_off_and_frozen_eV": 4.04, "binding_of_that_frozen_cluster_to_the_slab_eV": 1.03, "distance_to_its_periodic_image_ang": 10.8, "atoms_from_its_middle_ang": ["Ir -1.03 -0.43 0.14", "Ir 1.03 0.43 -0.14"], "nearest_slab_atoms_ang": ["F 2.87 0.89 -1.03", "Si 1.70 0.27 -2.36", "O -2.17 -0.19 -2.03", "F -3.63 -1.60 -0.59", "O 0.26 -0.12 -3.14", "O 2.62 -1.05 -2.65"]}, "heaped": {"shape": "a line", "raised_atoms": 1, "distances_between_neighbours_ang": [2.2], "each_atom's_nearest_in_the_slab_ang": ["F 3.72", "O 2.35"], "heights_over_the_clean_slab's_highest_atom_but_H_ang": [1.83, 0.35], "largest_move_of_a_slab_atom_but_H_ang": 0.18, "bader_charge_e": 0.04, "atoms'_Hirshfeld_moments_muB": [2.2, 1.7], "moment_of_the_cell_muB": 4.0, "highest_filled_and_lowest_empty_level_on_the_mesh_from_the_vacuum_eV": [-4.88, -4.1], "binding_within_the_cluster_lifted_off_and_frozen_eV": 4.12, "binding_of_that_frozen_cluster_to_the_slab_eV": 0.74, "distance_to_its_periodic_image_ang": 11.5, "atoms_from_its_middle_ang": ["Ir 0.73 -0.34 0.74", "Ir -0.73 0.34 -0.74"], "nearest_slab_atoms_ang": ["O -2.14 1.11 -2.47", "O 0.25 1.39 -3.57", "F -3.83 -0.26 -1.08", "Si -1.24 1.99 -3.52", "O -1.10 -2.08 -2.96", "Si -3.54 0.25 -2.53", "F 1.78 2.39 -1.63"]}, "reacted": {"shape": "a line", "distances_between_neighbours_ang": [2.21], "each_atom's_nearest_in_the_slab_ang": ["O 2.20", "F 1.86"], "heights_over_the_clean_slab's_highest_atom_but_H_ang": [-0.27, 0.45], "slab_bonds_parted": {"F–Si": 1}, "largest_move_of_a_slab_atom_but_H_ang": 2.76, "bader_charge_e": 0.03, "atoms'_Hirshfeld_moments_muB": [0.0, 0.0], "moment_of_the_cell_muB": 0.0, "highest_filled_and_lowest_empty_level_on_the_mesh_from_the_vacuum_eV": [-6.58, -5.26], "distance_to_its_periodic_image_ang": 11.2, "atoms_from_its_middle_ang": ["Ir -0.85 0.60 -0.36", "Ir 0.85 -0.60 0.36"], "nearest_slab_atoms_ang": ["F 1.98 -1.18 1.73", "O -2.23 0.78 -2.07", "Si 0.55 -0.99 -1.89", "F -2.97 2.58 -0.52", "Si -2.34 -0.83 -2.54", "O -0.88 -1.48 -2.60", "O 1.49 -2.33 -2.15", "F 0.53 3.40 -0.06", "Si -3.14 2.14 -2.04", "O 1.18 0.10 -2.95"]}}, "states_in_HSE06+D3(BJ)": {"flat": {"moment_of_the_cell_muB": 4.0, "highest_filled_and_lowest_empty_level_on_the_mesh_from_the_vacuum_eV": [-6.53, -4.52]}, "heaped": {"moment_of_the_cell_muB": 4.0, "highest_filled_and_lowest_empty_level_on_the_mesh_from_the_vacuum_eV": [-5.42, -3.51]}, "clean slab": {"band_edges_from_the_vacuum_on_a_2x2_mesh_through_Gamma_eV": [-10.29, -2.06]}, "D3's_part_of_heaped_less_flat_which_can_jump_with_coordination_eV": 0.04}, "lone_adatom": {"binding_against_the_free_atom_eV": {"r²SCAN+rVV10": 0.87, "PBEsol": 1.5, "HSE06+D3(BJ)": 0.57}, "in_r²SCAN+rVV10": {"each_atom's_nearest_in_the_slab_ang": ["O 2.02, F 2.18"], "heights_over_the_clean_slab's_highest_atom_but_H_ang": [-0.81], "largest_move_of_a_slab_atom_but_H_ang": 0.78, "bader_charge_e": 0.0, "atoms'_Hirshfeld_moments_muB": [1.0], "moment_of_the_cell_muB": 1.0, "highest_filled_and_lowest_empty_level_on_the_mesh_from_the_vacuum_eV": [-6.22, -4.78]}}, "free_atom's_unpaired_electrons": {"r²SCAN+rVV10": 3.0, "PBEsol": 3.0, "rev-vdW-DF2": 3.0, "HSE06+D3(BJ)": 3.0}, "bulk_metal_cohesive_energy_eV": {"r²SCAN+rVV10": 7.58, "PBEsol": 8.38, "rev-vdW-DF2": 7.71}, "clean_slab_in_r²SCAN+rVV10": {"band_edges_from_the_vacuum_on_a_2x2_mesh_through_Gamma_eV": [-9.39, -2.32]}, "notes_on_the_results": {"doubts": ["The lone adatom lies 0.8 Å below the slab's highest atom but H, and so in the surface or a hollow of it.", "With 1 and 2 Ir a reacted structure lies lower in r²SCAN+rVV10, so the intact ones that the energies use are only metastable."]}, "run_times": ["relaxations with a learned potential, and not DFT, 6 runs (105 to 106 atoms): 1 to 13 s each on one shared H100.", "search for a cluster's structures on the learned potential PET-MAD-S v1.6.0, 2 runs (105 to 106 atoms): 331 to 412 s each on 8 vCPUs (Intel Xeon).", "search for a cluster's structures on the learned potential PET-OMat-S v1.0.0, 2 runs (105 to 106 atoms): 239 to 902 s each on 8 vCPUs (AMD EPYC, Intel Xeon).", "r²SCAN+rVV10 points of a first look at a cluster, in the DFT code, 18 runs (105 to 106 atoms): 139 to 1,184 s each on 8 vCPUs (AMD EPYC, Intel Xeon).", "r²SCAN+rVV10 points of a first look at a cluster (first steps chosen on PET-MAD-S v1.6.0, corrected to them), in the DFT code, 10 runs (105 to 106 atoms): 173 to 1,510 s each on 8 vCPUs (AMD EPYC, Intel Xeon).", "r²SCAN+rVV10 points of a first look at a cluster (first steps chosen on PET-OMat-S v1.0.0, corrected to them), in the DFT code, 10 runs (105 to 106 atoms): 149 to 1,281 s each on 8 vCPUs (AMD EPYC, Intel Xeon).", "r²SCAN+rVV10 points that relax a cluster, in the DFT code, 7 runs (105 to 106 atoms): 136 to 1,583 s each on 8 vCPUs (AMD EPYC, Intel Xeon).", "r²SCAN+rVV10 points that relax a cluster (first steps chosen on PET-OMat-S v1.0.0, corrected to them), in the DFT code, 4 runs (105 to 106 atoms): 102 to 741 s each on 8 vCPUs (AMD EPYC).", "r²SCAN+rVV10 points that relax a cluster (first steps chosen on PET-MAD-S v1.6.0, corrected to them), in the DFT code, 3 runs (105 to 106 atoms): 202 to 551 s each on 8 vCPUs (Intel Xeon).", "r²SCAN+rVV10 points that relax a cluster, with the search for lower states, in the DFT code, 5 runs (105 to 106 atoms): 201 to 967 s each on 16 vCPUs (AMD EPYC, Intel Xeon).", "r²SCAN+rVV10 points that relax a cluster, with the search for lower states (first steps chosen on PET-MAD-S v1.6.0, corrected to them), in the DFT code (106 atoms): 2,720 s on 16 vCPUs (Intel Xeon).", "search for a cluster's structures at the lone adatom's depth, on the learned potential PET-MAD-S v1.6.0, 3 runs (106 atoms): 138 to 185 s each on 16 vCPUs (AMD EPYC, Intel Xeon).", "search for a cluster's structures at the lone adatom's depth, on the learned potential PET-OMat-S v1.0.0, 3 runs (106 atoms): 133 to 174 s each on 16 vCPUs (AMD EPYC, Intel Xeon).", "r²SCAN+rVV10 points of a first look at a cluster (first steps chosen on PET-MAD-S v1.6.0, corrected to them), in the DFT code, 4 runs (106 atoms): 25 to 42 s each on one H100.", "r²SCAN+rVV10 points of a first look at a cluster (first steps chosen on PET-OMat-S v1.0.0, corrected to them), in the DFT code, 5 runs (106 atoms): 21 to 50 s each on one H100.", "r²SCAN+rVV10 points that relax a cluster (first steps chosen on PET-OMat-S v1.0.0, corrected to them), in the DFT code, 3 runs (106 atoms): 24 to 35 s each on one H100.", "r²SCAN+rVV10 points that relax a cluster (first steps chosen on PET-MAD-S v1.6.0, corrected to them), in the DFT code, 2 runs (106 atoms): 23 to 30 s each on one H100.", "PBEsol points that relax a cluster, with the search for lower states, in the DFT code, 3 runs (105 to 106 atoms): 161 to 244 s each on 16 vCPUs (AMD EPYC, Intel Xeon).", "rev-vdW-DF2 points that relax a cluster, with the search for lower states, in the DFT code, 4 runs (105 to 106 atoms): 178 to 637 s each on 16 vCPUs (AMD EPYC).", "HSE06+D3(BJ) single point of a cluster on its slab, with the search for lower states, in the DFT code, 3 runs (105 to 106 atoms): 52 to 209 s each on one H200.", "r²SCAN+rVV10 single points of a cluster lifted off its slab, with the search for lower states, in the DFT code, 2 runs (2 atoms): 69 to 102 s each on 8 vCPUs (AMD EPYC).", "r²SCAN+rVV10 relaxation of a clean slab (104 atoms): 128 s on 16 vCPUs (AMD EPYC).", "test of whether clusters break a slab's bonds, on the learned potential PET-MAD-S v1.6.0 (108 atoms): 168 s on 4 vCPUs (Intel Xeon).", "test of whether clusters break a slab's bonds, on the learned potential PET-OMat-S v1.0.0 (108 atoms): 170 s on 4 vCPUs (Intel Xeon).", "drawing of a cluster's random starts, 14 runs (105 to 110 atoms): 2 to 3 s each on 4 vCPUs (AMD EPYC).", "PBEsol relaxation of a clean slab, 2 runs (104 atoms): 28 to 77 s each on 16 vCPUs (AMD EPYC).", "rev-vdW-DF2 relaxation of a clean slab, 2 runs (104 atoms): 52 to 108 s each on 16 vCPUs (AMD EPYC).", "r²SCAN+rVV10 single point of a clean slab, with the search for lower states, in the DFT code (104 atoms): 101 s on 16 vCPUs (AMD EPYC).", "r²SCAN+rVV10 states of a free atom in the DFT code (1 atoms): 242 s on 8 vCPUs (AMD EPYC).", "r²SCAN+rVV10 relaxation of a bulk metal in the DFT code (1 atoms): 12 s on 8 vCPUs (AMD EPYC).", "r²SCAN+rVV10 single point of a clean slab, for its band edges, in the DFT code (104 atoms): 9 s on one H200.", "PBEsol single point of a clean slab, with the search for lower states, in the DFT code (104 atoms): 59 s on 16 vCPUs (AMD EPYC).", "PBEsol states of a free atom in the DFT code (1 atoms): 33 s on 8 vCPUs (AMD EPYC).", "PBEsol relaxation of a bulk metal in the DFT code (1 atoms): 8 s on 8 vCPUs (AMD EPYC).", "rev-vdW-DF2 single point of a clean slab, with the search for lower states, in the DFT code (104 atoms): 75 s on 16 vCPUs (AMD EPYC).", "rev-vdW-DF2 states of a free atom in the DFT code (1 atoms): 81 s on 8 vCPUs (AMD EPYC).", "rev-vdW-DF2 relaxation of a bulk metal in the DFT code (1 atoms): 10 s on 8 vCPUs (AMD EPYC).", "HSE06+D3(BJ) single point of a clean slab, with the search for lower states, in the DFT code (104 atoms): 43 s on one H200.", "HSE06+D3(BJ) states of a free atom in the DFT code (1 atoms): 86 s on 8 vCPUs (AMD EPYC).", "HSE06+D3(BJ) single point of a clean slab, for its band edges, in the DFT code (104 atoms): 10 s on one H100."]}